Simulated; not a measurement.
{"formula": "AgTeO4", "space_group": "P2_1/c", "property": "effective masses", "method": {"name": "r²SCAN without spin–orbit coupling or phonons, as the bare bands' conductivity masses, averaged over each edge's carriers at 300 K", "program": "The DFT code and BoltzTraP2 26.3.1", "known_error": "We have no test on magnets or on bands as narrow as its holes', whose masses depend strongly on the functional, and whose real carriers often hop as small polarons."}, "notes": ["A carrier's mass is the harmonic mean over directions.", "The distance to the next band is the least at one k-point, among the states within 0.1 eV of the edge.", "Spin–orbit coupling on its heavy atoms can change the masses markedly.", "The moments are held in their order, which a real crystal may have lost at 300 K. Another order, even of nearly the same energy, can halve or double a heavy mass.", "The remaining notes are on the crystal's structure and ground state.", "r²SCAN can choose the wrong magnetic order, or give one to a crystal that really has none."], "caution": "Some of these results are doubtful; see the notes after them.", "values": {"electron_mass_mₑ": 0.99, "electron_masses_by_direction_mₑ": {"at 12° from [10−1]": 0.66, "at 9° from [101]": 1.1, "along b": 1.6}, "electron_density_of_states_mass_mₑ": 0.98, "effective_density_of_conduction_states_at_300_K_per_cm3": 2.4e+19, "distance_to_the_next_conduction_band_of_its_spin_eV": 0.31, "hole_mass_mₑ": 3.2, "hole_masses_by_direction_mₑ": {"at 5° from the normal to the ab plane": 2.1, "along b": 2.7, "at 5° from a": 13}, "hole_density_of_states_mass_mₑ": 6.6, "effective_density_of_valence_states_at_300_K_per_cm3": 4.2e+20, "distance_to_the_next_valence_band_of_its_spin_eV": 0.0}, "structure": {"cell": {"a": 5.679, "b": 4.829, "c": 5.393, "beta": 105.21}, "sites": [["Ag", "2a", 0, 0, 0], ["Te", "2d", 0.5, 0, 0.5], ["O", "4e", 0.1785, 0.1429, 0.3744], ["O", "4e", 0.3863, 0.6896, 0.2687]], "relaxed_in": "r²SCAN", "starting_structure": "a guess, made by putting other elements into another crystal's structure, and relaxing or resizing it with learned potentials"}, "ground_state": {"method": "r²SCAN", "program": "dft", "energy_above_hull_meV_per_atom": 0, "magnetic_order": "antiferromagnetic"}, "notes_on_the_results": {"notes": ["The gap of these bands, 0.19 eV, is well under HSE06's, 1.58, so their edges may be other states than the real ones, or have other shapes.", "The magnetic cell is twice as large as the crystal's primitive cell. That folds the bands, so the next band can be the same one, brought from another wavevector.", "The remaining notes are on the crystal's structure and ground state.", "Learned potentials relaxed some other structures of this formula and put them higher, and DFT didn't calculate them, so one may still be lower.", "Without a U, the gap in r²SCAN of a compound with moments on an open d shell can be several times too narrow."]}, "run_times": {"this_property": ["r²SCAN single point with band energies, 6 runs (24 atoms, 144 k-points, spin-polarised): from 15 s (bands at 1 k-point) to 48 s (bands at 320 k-points) on 16 vCPUs (AMD EPYC), summing to 3.7 min.", "BoltzTraP2, band interpolation and Boltzmann transport (24 atoms, 8 bands, 569 irreducible k-points): 8 s on 4 vCPUs (AMD EPYC).", "Together these used 59 vCPU-minutes."]}}